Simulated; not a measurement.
{"material": "P6₃/mmc Ho(10-10) on I4/mmm Ba₂HfS₄(001)", "family": "metals on semiconductors and insulators", "design": {"substrate": "Ba2HfS4", "film": "Ho", "fit": 1}, "method": "One abrupt interface between two stoichiometric slabs in vacuum, at 0 K, with the film strained to the substrate. Each crystal was relaxed beforehand in r²SCAN+rVV10 in VASP. The learned potential PET-MAD ranked its faces and endings, and with D3 chose the arrangement, and but for a ferromagnet set the film's thinning and inner displacements and each slab's far face, which DFT holds as they are. r²SCAN+rVV10 in our DFT code (PAW, 480 eV, dipole correction) relaxed up to 6 Å on each side of the interface, and the same atoms of each slab alone, for up to three pairs of endings. The values are those of the pair with the highest work of separation less what its two cuts cost in the potential. Band edges are those of the unstrained bulk crystals in HSE06, plus any spin–orbit shift from r²SCAN in VASP, lined up by the atoms' potentials in each slab's middle, and followed to the interface along any field there.", "check_against_measurements": {"summary": "The barriers were compared with published measurements on 249 pairs, whatever face was measured and with a pair's two barriers related by its measured gap, and were 0.45 eV off for electrons and 0.53 for holes (root mean square), with the largest misses on wide gaps. Their differences between two substrates under one metal beat predicting none, though for electrons only narrowly without the gaps of over 5 eV, but those between two metals on one substrate didn't: they were 0.44 eV off against 0.38, though 70% of those measured at 0.2 eV or more had the right sign. The works were compared with those of 62 pairs, mostly from liquid drops on ceramics or glass and then raised by 28% (the median by which the solid metals' calculated surface energies exceed their liquids' measured surface tensions), and were 0.76 J/m² too high on average, most of all on nitrides, SiC and diamond, and their differences were worse than predicting none (1.04 against 0.54 J/m²). The dipole is unchecked. Where two metals' barriers were calculated to differ by 0.65 eV or more, the measured difference was typically a third of that, so a ranking of metals is the calculation's, and may not hold in real contacts. The 25 electron barriers that were calculated at 0.6 eV or less, with 1.5 eV or more for holes, were 0.5 eV too low on average. About a fifth of the library was added after this comparison: most of its magnets, ordered alloys and semimetals, every crystal of over 24 atoms, and those with Pr, Nd or a noble gas. Eleven electron barriers with those metals, seven of them Cr's, were then 0.77 eV off, or 0.43 without Cr on BN, which was 2.2 eV too low. Three more were stopped unfinished.", "properties": {"electron barrier": {"bar": "missed, with an error in a change of substrate of 0.63 eV, against a bar of 0.40 and 1.31 for predicting no change", "least_change_taken_as_resolved": "0.65 eV"}, "hole barrier": {"bar": "missed, with an error in a change of substrate of 0.80 eV, against a bar of 0.40 and 1.71 for predicting no change", "least_change_taken_as_resolved": "0.8 eV"}}, "failed": {"a barrier's change between two metals on one substrate": "an error of 0.44 eV, against a bar of 0.40 and 0.38 for predicting no change", "work of separation": "an error in a change of 1.04 J/m², against a bar of 0.45 and 0.54 for predicting no change"}}, "warnings": ["The 4f electrons of Ho are held in the core, as for a trivalent atom.", "Nothing tests whether the two crystals would react, or whether this interface could be grown. Other faces, endings or oxygen contents can give very different values."], "caution": "Some of these results are doubtful; see the notes after them.", "substrate": {"formula": "Ba2HfS4", "space_group": "I4/mmm", "lattice_lengths_A": [4.922, 4.922, 15.737], "face": "(001)", "cells_in_the_ending": 1, "outer_planes_before_relaxing": "S, Ba at 0.3 Å, HfS₂ at 2.6 Å", "hse06_gap_eV": 1.62, "spin_orbit_coupling_included": true, "bare_ionisation_energy_eV": 4.9, "bare_electron_affinity_eV": 3.28}, "film": {"formula": "Ho", "space_group": "P6_3/mmc", "lattice_lengths_A": [3.595, 3.595, 5.544], "face": "(10-10)", "cells_in_the_ending": 1, "outer_planes_before_relaxing": "Ho, Ho at 1.0 Å", "bare_work_function_eV": 3.51}, "fit": "6 cells of Ho(10-10) on 5 of Ba₂HfS₄(001), with [0001] along [2-10], in 121.1 Å² and 153 atoms; the film is strained by +2.1% and −0.7% in the plane and −0.5% along its normal", "values": {"electron_barrier_eV": -1.24, "hole_barrier_eV": 2.87, "work_of_separation_J_per_m2": 1.17, "shortest_distance_across_A": 2.64, "interface_dipole_eV": 1.48}, "standard_errors": {"electron_barrier_eV": 1.24, "hole_barrier_eV": 1.24}, "definitions": {"electron_barrier_eV": "The substrate's conduction edge less the Fermi level.", "hole_barrier_eV": "The Fermi level less the substrate's valence edge.", "work_of_separation_J_per_m2": "The energy to part the interface into two relaxed slabs, with the film still strained.", "shortest_distance_across_A": "The shortest distance between an atom of the substrate and one of the film.", "interface_dipole_eV": "How far joining raises the film's levels against the substrate's, from where a common vacuum level puts them.", "standard_errors": "Rough allowances for tied endings, a field in a slab or charge in r²SCAN's bands. They aren't statistical, and leave out the method's own error."}, "search": ["the learned potential PET-MAD, with D3's dispersion, relaxed 32 placings, and has a work of separation of 1.27 J/m² for this one", "Ba₂HfS₄ ends, before relaxing and in one cell of its face, in S, Ba at 0.3 Å, HfS₂ at 2.6 Å", "Ho ends, before relaxing and in one cell of its face, in Ho, Ho at 1.0 Å", "the potential has no spin, and was given Y in place of Ho"], "other_endings": [], "bonding": "shortest distance across 2.64 Å (Ho–S, the film's atom first); contacts within 1.17 times their covalent radii and 0.7 Å of both atoms' shortest: Ho–S 10.7 per nm² at 2.64–3.24 Å, Ho–Ba 2.5 per nm² at 3.42–4.27 Å", "structure": {"cell_A": [[4.922, 9.844, 0.0], [-9.844, 4.922, 0.0], [0.0, 0.0, 48.0]], "symbols": "S Ba Hf S S Ba S S Ba Hf S S Ba S S Ba Hf S S Ba S S Ba Hf S S Ba S S Ba Hf S S Ba S S Ba Hf S S Ba S S Ba Hf S S Ba S S Ba Hf S S Ba S S Ba Hf S S Ba S S Ba Hf S S Ba S S Ba Hf S S Ba S S Ba Hf S S Ba S S Ba Hf S S Ba S S Ba Hf S S Ba S S Ba Hf S S Ba S Ho Ho Ho Ho Ho Ho Ho Ho Ho Ho Ho Ho Ho Ho Ho Ho Ho Ho Ho Ho Ho Ho Ho Ho Ho Ho Ho Ho Ho Ho Ho Ho Ho Ho Ho Ho Ho Ho Ho Ho Ho Ho Ho Ho Ho Ho Ho Ho", "substrate_atoms": 105, "positions_from_the_learned_potential_A": [[-0.0, 9.84, 7.08], [-2.46, 7.38, 7.5], [0.0, 9.84, 9.6], [-2.46, 9.84, 9.64], [0.0, 7.38, 9.64], [-2.46, 7.38, 11.87], [-0.0, 9.84, 12.19], [-2.46, 7.38, 14.94], [-0.0, 9.84, 15.26], [-2.46, 7.38, 17.5], [-0.0, 7.38, 17.5], [-2.46, 9.84, 17.5], [-4.92, 4.92, 19.74], [-2.46, 7.38, 20.06], [-0.0, 9.84, 22.81], [-2.46, 7.38, 23.13], [-4.9, 4.92, 25.18], [-2.46, 4.98, 25.6], [-4.9, 7.35, 25.61], [-2.32, 7.62, 27.48], [-5.59, 4.96, 29.45], [-4.93, 4.92, 7.08], [-2.46, 12.3, 7.5], [-4.92, 4.92, 9.6], [-7.38, 4.92, 9.64], [-4.92, 2.46, 9.64], [-2.46, 12.31, 11.87], [-4.92, 4.92, 12.19], [-2.46, 12.31, 14.94], [-4.92, 4.92, 15.26], [-2.46, 12.31, 17.5], [-0.0, 12.31, 17.5], [-7.38, 4.92, 17.5], [-4.92, 9.84, 19.74], [-2.46, 12.31, 20.06], [-4.92, 4.92, 22.81], [-2.46, 12.31, 23.13], [-4.95, 9.8, 25.2], [-2.47, 9.91, 25.47], [-4.99, 12.25, 25.41], [-2.67, 12.39, 27.38], [-5.29, 9.38, 28.77], [-4.93, 9.84, 7.08], [-7.38, 7.38, 7.5], [-4.92, 9.84, 9.6], [-7.38, 9.84, 9.64], [-4.92, 7.38, 9.64], [-7.38, 7.38, 11.87], [-4.92, 9.84, 12.19], [-7.38, 7.38, 14.94], [-4.92, 9.84, 15.26], [-7.38, 7.38, 17.5], [-4.92, 7.38, 17.5], [2.46, 4.92, 17.5], [-9.84, 4.92, 19.74], [-7.38, 7.38, 20.06], [-4.92, 9.84, 22.81], [-7.38, 7.38, 23.13], [4.89, 9.84, 25.3], [-7.35, 4.91, 25.39], [-0.01, 2.47, 25.35], [-7.52, 7.18, 27.52], [-4.92, 14.71, 27.9], [4.92, 9.84, 7.08], [2.46, 7.38, 7.5], [-4.92, 14.76, 9.6], [2.46, 9.84, 9.64], [-4.92, 12.3, 9.64], [2.46, 7.38, 11.87], [4.92, 9.84, 12.19], [2.46, 7.38, 14.94], [4.92, 9.84, 15.26], [2.46, 7.38, 17.5], [-4.92, 12.31, 17.5], [2.46, 9.84, 17.5], [0.0, 4.92, 19.74], [2.46, 7.38, 20.06], [4.92, 9.84, 22.81], [2.46, 7.38, 23.13], [0.03, 4.94, 25.33], [-7.36, 9.79, 25.45], [0.05, 7.45, 25.52], [2.54, 7.25, 27.61], [0.26, 4.86, 28.14], [-0.0, 4.92, 7.08], [-2.46, 2.46, 7.5], [0.0, 4.92, 9.6], [-2.46, 4.92, 9.64], [0.0, 2.46, 9.64], [-2.46, 2.46, 11.87], [-0.0, 4.92, 12.19], [-2.46, 2.46, 14.94], [-0.0, 4.92, 15.26], [-2.46, 2.46, 17.5], [-0.0, 2.46, 17.5], [-2.46, 4.92, 17.5], [0.0, 9.84, 19.74], [-2.46, 2.46, 20.06], [-0.0, 4.92, 22.81], [-2.46, 2.46, 23.13], [0.0, 9.9, 25.2], [2.41, 9.87, 25.54], [-4.88, 2.5, 25.69], [-2.17, 2.54, 27.6], [-0.74, 10.33, 28.91], [-3.03, 9.9, 40.92], [-5.91, 8.26, 39.84], [-1.39, 9.07, 37.85], [-4.26, 7.43, 36.79], [-3.04, 9.89, 34.56], [-5.9, 8.3, 33.49], [-1.43, 9.0, 31.41], [-4.5, 7.35, 30.41], [-5.49, 4.98, 40.92], [-3.44, 13.18, 39.84], [-3.86, 4.15, 37.85], [-1.8, 12.35, 36.79], [-5.5, 4.97, 34.58], [-3.44, 13.17, 33.54], [-3.77, 4.11, 31.52], [-1.56, 12.4, 30.58], [0.25, 8.26, 40.92], [-2.62, 6.62, 39.84], [1.89, 7.43, 37.85], [-0.98, 5.79, 36.79], [0.23, 8.24, 34.62], [-2.66, 6.6, 33.55], [1.94, 7.43, 31.74], [-0.87, 5.71, 30.46], [-2.21, 3.34, 40.92], [-0.16, 11.54, 39.84], [-0.57, 2.51, 37.85], [1.48, 10.71, 36.79], [-2.22, 3.34, 34.66], [-0.14, 11.5, 33.56], [-0.59, 2.49, 31.6], [1.38, 10.53, 30.61], [-6.31, 11.54, 40.92], [0.66, 4.98, 39.84], [-4.68, 10.72, 37.85], [-7.54, 9.07, 36.79], [-6.3, 11.52, 34.63], [0.62, 4.94, 33.56], [-4.69, 10.75, 31.27], [-7.57, 9.26, 30.44], [-8.77, 6.62, 40.92], [3.12, 9.9, 39.84], [-7.14, 5.79, 37.85], [-5.08, 14.0, 36.79], [-8.76, 6.62, 34.68], [3.17, 9.91, 33.64], [-7.21, 5.86, 31.58], [-5.1, 14.08, 30.46]], "relaxed_positions_A": [[-0.0, 9.84, 7.08], [-2.46, 7.38, 7.5], [0.0, 9.84, 9.6], [-2.46, 9.84, 9.64], [0.0, 7.38, 9.64], [-2.46, 7.38, 11.87], [0.0, 9.84, 12.19], [-2.46, 7.38, 14.94], [0.0, 9.84, 15.26], [-2.46, 7.38, 17.5], [0.0, 7.38, 17.5], [-2.46, 9.84, 17.5], [-4.92, 4.92, 19.74], [-2.46, 7.38, 20.06], [0.0, 9.84, 22.81], [-2.46, 7.38, 23.13], [-4.9, 4.93, 25.17], [-2.47, 4.99, 25.62], [-4.9, 7.35, 25.6], [-2.32, 7.65, 27.49], [-5.61, 4.95, 29.42], [-4.93, 4.92, 7.08], [-2.46, 12.3, 7.5], [-4.92, 4.92, 9.6], [-7.38, 4.92, 9.64], [-4.92, 2.46, 9.64], [-2.46, 12.31, 11.87], [-4.92, 4.92, 12.19], [-2.46, 12.31, 14.94], [-4.92, 4.92, 15.26], [-2.46, 12.31, 17.5], [0.0, 12.31, 17.5], [-7.38, 4.92, 17.5], [-4.92, 9.84, 19.74], [-2.46, 12.31, 20.06], [-4.92, 4.92, 22.81], [-2.46, 12.31, 23.13], [-4.94, 9.8, 25.19], [-2.47, 9.91, 25.44], [-4.98, 12.24, 25.38], [-2.65, 12.4, 27.37], [-5.27, 9.36, 28.71], [-4.93, 9.84, 7.08], [-7.38, 7.38, 7.5], [-4.92, 9.84, 9.6], [-7.38, 9.84, 9.64], [-4.92, 7.38, 9.64], [-7.38, 7.38, 11.87], [-4.92, 9.84, 12.19], [-7.38, 7.38, 14.94], [-4.92, 9.84, 15.26], [-7.38, 7.38, 17.5], [-4.92, 7.38, 17.5], [2.46, 4.92, 17.5], [-9.84, 4.92, 19.74], [-7.38, 7.38, 20.06], [-4.92, 9.84, 22.81], [-7.38, 7.38, 23.13], [4.89, 9.83, 25.33], [-7.35, 4.9, 25.37], [-0.01, 2.47, 25.32], [-7.53, 7.2, 27.5], [-4.92, 14.68, 27.88], [4.92, 9.84, 7.08], [2.46, 7.38, 7.5], [-4.92, 14.76, 9.6], [2.46, 9.84, 9.64], [-4.92, 12.3, 9.64], [2.46, 7.38, 11.87], [4.92, 9.84, 12.19], [2.46, 7.38, 14.94], [4.92, 9.84, 15.26], [2.46, 7.38, 17.5], [-4.92, 12.31, 17.5], [2.46, 9.84, 17.5], [0.0, 4.92, 19.74], [2.46, 7.38, 20.06], [4.92, 9.84, 22.81], [2.46, 7.38, 23.13], [0.02, 4.94, 25.36], [-7.36, 9.79, 25.42], [0.04, 7.46, 25.51], [2.53, 7.23, 27.58], [0.24, 4.86, 28.09], [-0.0, 4.92, 7.08], [-2.46, 2.46, 7.5], [0.0, 4.92, 9.6], [-2.46, 4.92, 9.64], [0.0, 2.46, 9.64], [-2.46, 2.46, 11.87], [0.0, 4.92, 12.19], [-2.46, 2.46, 14.94], [0.0, 4.92, 15.26], [-2.46, 2.46, 17.5], [0.0, 2.46, 17.5], [-2.46, 4.92, 17.5], [0.0, 9.84, 19.74], [-2.46, 2.46, 20.06], [0.0, 4.92, 22.81], [-2.46, 2.46, 23.13], [0.01, 9.9, 25.19], [2.41, 9.85, 25.52], [-4.87, 2.51, 25.67], [-2.19, 2.51, 27.55], [-0.7, 10.42, 28.9], [-3.03, 9.91, 40.71], [-5.9, 8.26, 39.63], [-1.39, 9.08, 37.64], [-4.26, 7.44, 36.58], [-3.02, 9.9, 34.39], [-5.87, 8.31, 33.42], [-1.38, 9.02, 31.36], [-4.51, 7.34, 30.4], [-5.49, 4.99, 40.71], [-3.44, 13.19, 39.63], [-3.85, 4.16, 37.64], [-1.8, 12.36, 36.58], [-5.5, 4.97, 34.39], [-3.48, 13.15, 33.43], [-3.73, 4.12, 31.47], [-1.56, 12.43, 30.61], [0.25, 8.27, 40.71], [-2.62, 6.62, 39.63], [1.89, 7.44, 37.64], [-0.98, 5.8, 36.58], [0.24, 8.24, 34.48], [-2.63, 6.64, 33.42], [1.94, 7.45, 31.68], [-0.85, 5.71, 30.42], [-2.21, 3.35, 40.71], [-0.16, 11.54, 39.63], [-0.57, 2.52, 37.64], [1.48, 10.72, 36.58], [-2.23, 3.37, 34.52], [-0.15, 11.5, 33.49], [-0.61, 2.51, 31.52], [1.38, 10.61, 30.62], [-6.31, 11.55, 40.71], [0.66, 4.98, 39.63], [-4.67, 10.72, 37.64], [-7.54, 9.08, 36.58], [-6.31, 11.52, 34.47], [0.61, 4.92, 33.46], [-4.7, 10.74, 31.24], [-7.53, 9.21, 30.49], [-8.77, 6.63, 40.71], [3.12, 9.9, 39.63], [-7.13, 5.8, 37.64], [-5.08, 14.0, 36.58], [-8.75, 6.63, 34.52], [3.18, 9.94, 33.56], [-7.25, 5.91, 31.53], [-5.12, 14.1, 30.44]], "largest_force_eV_per_A": 0.056}, "notes_on_the_results": {"known_limit": "The crystals have begun to react or mix, which the values include, where atoms have lost at least half of their shortest bonds to their own crystal and are bonded to the other: 3 S of Ba₂HfS₄ (from Hf to Ho). Against measurements of liquid metals on crystals with a gap, this method's works of separation did worse than predicting no change. They are those of ideal, clean faces, and can be many times the measured ones, above all on diamond, SiC and nitrides. Where our DFT code holds a lanthanide's 4f shell in the core, it uses pslibrary's PAW files with an added f projector. That projector was set by agreement with VASP, so a repeat in VASP isn't wholly independent. Our DFT code often warns that a k-mesh, which is shifted off Γ, lacks the crystal's symmetry. For 107 bulk crystals with that warning, the HSE06 gaps were within 0.1 eV of VASP's. Its effect on the slabs is untested.", "warnings": ["The Fermi level has reached r²SCAN's own conduction band, whose carriers hold it back, so the barriers are less sure. The edges are read just behind the relaxed atoms.", "A negative barrier's size isn't reliable, since the edges were corrected after the charge had settled, and the k-mesh misses the band's extremum. It means that there is little or no barrier, and that the other is about the gap.", "The interface has rearranged, moving an atom of S in Ba₂HfS₄ by 1.6 Å. The work includes that, and another search could end elsewhere."]}, "run_times": ["structure search with the learned potential PET-MAD and D3 (153 atoms): 206 s on 16 vCPUs (AMD EPYC).", "r²SCAN+rVV10 potentials and edges of a bulk crystal in our DFT code (7 atoms): 10 s on 16 vCPUs (AMD EPYC).", "HSE06 band edges of a bulk crystal in our DFT code (7 atoms): 9 s on 16 vCPUs (AMD EPYC).", "r²SCAN+rVV10 relaxation of a slab in our DFT code, 3 runs (48 to 153 atoms): 87 to 699 s each on 16 vCPUs (AMD EPYC, Intel Xeon).", "r²SCAN+rVV10 single point of a slab in our DFT code (153 atoms): 355 s on 60 vCPUs (AMD EPYC).", "r²SCAN+rVV10 single point of a slab in our DFT code, 2 runs (48 to 105 atoms): 92 to 171 s each on 16 vCPUs (AMD EPYC)."]}